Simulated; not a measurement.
{"series": "OH replaced by Br, on amorphous Si₂N₂O with 1.7 NH₂, 3.4 OH and 3.4 NH per nm²", "what_changes": "the coverage", "about": "These values are gathered from the members' own records, and the series may have further members that aren't given here. A pair of members is compared in the methods that have both. The methods disagree on it if two put it in opposite orders, each by more than any stated margin, and it's otherwise too close to tell if one is within that margin. Signs are counted likewise. A percentage is null where the mean size is within the margin. Agreement between methods doesn't show that they're right.", "quantities": [{"quantity": "the mean energy of OH(surface) + HBr(g) → Br(surface) + H₂O(g), in eV"}, {"quantity": "the rise of the vacuum level over the slab's inside, in eV", "methods_and_checks": [{"for": ["0.8 per nm²", "1.7 per nm²", "2.5 per nm²"], "about": "r²SCAN+rVV10, on the lowest structures that a search on learned potentials and DFT's relaxations found. A mean or a change counts from the starting surface. RPBE, rev-vdW-DF2 and HSE06 are single points on the r²SCAN+rVV10 structures and lattice, and of those only rev-vdW-DF2 has dispersion. The cell keeps the untreated lattice, so a modified layer can be strained. Energies have no zero-point, thermal or spin–orbit terms, and none is a barrier. These values haven't been checked against measurements. A rebuilt layer's shift of levels depends on the structure that its search ended in, which all the methods share. In 76 such layers a second search moved it by a mean 22% (0.24 eV) in r²SCAN+rVV10, and by up to 2 eV, with a change of sign. It moved 78 plain overlayers' shifts by a mean 4%, and seven of those by 0.05 to 0.5 eV."}, {"for": ["3.4 per nm²"], "about": "r²SCAN+rVV10, on the lowest structures that a search on learned potentials and DFT's relaxations found. A mean or a change counts from the starting surface. RPBE, rev-vdW-DF2 and HSE06 are single points on the r²SCAN+rVV10 structures and lattice, and of those only rev-vdW-DF2 has dispersion. The cell keeps the untreated lattice, so a modified layer can be strained. Energies have no zero-point, thermal or spin–orbit terms, and none is a barrier. These values haven't been checked against measurements. "}], "members": [{"member": "0.8 per nm²", "note": "Its own record lists a doubt.", "r²SCAN+rVV10": 0.01, "RPBE": 0.01, "rev-vdW-DF2": 0.0, "HSE06": 0.0}, {"member": "1.7 per nm²", "note": "Its own record lists a doubt.", "RPBE": 0.12, "rev-vdW-DF2": 0.1, "HSE06": 0.1}, {"member": "2.5 per nm²", "note": "Its own record lists a doubt.", "r²SCAN+rVV10": 0.09, "RPBE": 0.1, "rev-vdW-DF2": 0.07, "HSE06": 0.08}, {"member": "3.4 per nm²", "note": "Its own record lists a doubt.", "r²SCAN+rVV10": 0.26, "RPBE": 0.24, "rev-vdW-DF2": 0.22, "HSE06": 0.24}]}]}